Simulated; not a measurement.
{"material": "P-4m2 AlInAs₂(100) [zincblende (110)] on P-4m2 InGaP₂(100) [zincblende (110)]", "family": "junctions of semiconductors and insulators", "design": {"substrate": "InGaP2", "film": "AlInAs2", "fit": 1}, "method": "One abrupt interface between two stoichiometric slabs in vacuum, at 0 K, with the film strained to the substrate. Indices are on the axes of each space group's standard setting. Each crystal was relaxed beforehand in r²SCAN+rVV10 in VASP. The learned potential PET-MAD ranked its faces and endings, and with D3 chose the arrangement, and but for magnetic metals and some other magnets set the film's thinning and inner displacements and each slab's far face, which DFT holds as they are. r²SCAN+rVV10 in our DFT code (PAW, 480 eV, dipole correction) relaxed up to 6 Å on each side of the interface, and the same atoms of each slab alone, for up to three pairs of endings. The values are those of the pair with the highest work of separation less the cost of its two cuts, which is the potential's less what the bare slabs gain in DFT. Band edges are those of the unstrained bulk crystals in HSE06, plus any spin–orbit shift from r²SCAN in VASP, lined up by the atoms' potentials in each slab's middle, and followed to the interface along any field there.", "check_against_measurements": {"summary": "The valence offsets were compared with published measurements on 103 pairs, whatever face was measured, and the conduction offsets on 40, many of them derived from measured gaps. They were 0.91 and 0.93 eV off (root mean square). Half of the valence offsets were within 0.38 eV, but 19 missed by over 1 eV, and the worst by 3.9 eV. Sorted afterwards, those with a face that is said to be made neutral by a partly filled plane, or with a warning of a field, did no better than predicting no change, and those with a gap of over 6 eV were about 1.2 eV off. The work and the dipole are unchecked. About a fifth of the library was added after this comparison: most of its magnets, ordered alloys and semimetals, every crystal of over 24 atoms, and those with Pr, Nd or a noble gas.", "properties": {"valence offset": {"bar": "missed, with a mean error in a change of 0.92 eV, against a bar of 0.35 and 1.76 for predicting no change", "least_change_taken_as_resolved": "0.95 eV"}, "conduction offset": {"bar": "missed, with a mean error in a change of 0.70 eV, against a bar of 0.35 and 1.42 for predicting no change", "least_change_taken_as_resolved": "0.95 eV"}}}, "warnings": ["Under this face, InGaP₂'s ordered cell has planes with unlike shares of In and Ga, where a random alloy's are alike. So its bare levels and the values belong to this ordering and ending, and needn't be the alloy's.", "Under this face, AlInAs₂'s ordered cell has planes with unlike shares of In and Al, where a random alloy's are alike. So its bare levels and the values belong to this ordering and ending, and needn't be the alloy's.", "InGaP₂ is a small ordered cell, which stands for a crystal whose mixed atoms are usually disordered. Its gap and band edges may differ from a random one's by a few tenths of an eV.", "AlInAs₂ is a small ordered cell, which stands for a crystal whose mixed atoms are usually disordered. Its gap and band edges may differ from a random one's by a few tenths of an eV.", "Nothing tests how far the two crystals would react in time, or whether this interface could be grown. Other faces, endings or oxygen contents can give very different values."], "substrate": {"formula": "InGaP2", "space_group": "P-4m2", "lattice_lengths_A": [3.985, 3.985, 5.709], "face": "(100)", "cells_in_the_ending": 1, "outer_planes_before_relaxing": "GaP, InP at 2.0 Å", "on_the_relaxed_bare_face": "each element's outermost atom lies at a depth of 0.0 Å for P, 0.7 Å for Ga and 2.1 Å for In", "hse06_gap_eV": 1.78, "r2scan_rvv10_gap_without_spin_orbit_coupling_eV": 1.39, "spin_orbit_coupling_included": true, "bare_ionisation_energy_eV": 5.76, "bare_electron_affinity_eV": 3.98}, "film": {"formula": "AlInAs2", "space_group": "P-4m2", "lattice_lengths_A": [4.14, 4.14, 5.898], "face": "(100)", "cells_in_the_ending": 1, "outer_planes_before_relaxing": "AlAs, InAs at 2.1 Å", "on_the_relaxed_bare_face": "each element's outermost atom lies at a depth of 0.0 Å for As, 0.8 Å for Al and 2.3 Å for In", "note": "The lattice lengths are the unstrained crystal's, and the bare levels the strained film's.", "hse06_gap_eV": 1.4, "r2scan_rvv10_gap_without_spin_orbit_coupling_eV": 1.22, "spin_orbit_coupling_included": true, "bare_ionisation_energy_eV": 5.33, "bare_electron_affinity_eV": 3.93}, "fit": "1 cell of AlInAs₂(100) on 1 of InGaP₂(100), with [010] along [010], in 22.7 Å² and 48 atoms; the film is strained by −3.2% and −3.8% in the plane and +2.6% along its normal", "values": {"valence_offset_eV": 0.29, "conduction_offset_eV": -0.09, "work_of_separation_J_per_m2": 1.94, "shortest_distance_across_A": 2.36, "interface_dipole_eV": -0.15, "alignment": "between types I and II, as the two conduction edges are nearly level"}, "standard_errors": {}, "definitions": {"valence_offset_eV": "The film's valence edge less the substrate's.", "conduction_offset_eV": "The film's conduction edge less the substrate's.", "work_of_separation_J_per_m2": "The energy to part the interface into two relaxed slabs, with the film still strained.", "shortest_distance_across_A": "The shortest distance between an atom of the substrate and one of the film.", "interface_dipole_eV": "How far joining raises the film's levels against the substrate's, from where a common vacuum level puts them."}, "search": ["the learned potential PET-MAD, with D3's dispersion, relaxed 64 placings of 4 pairs of endings, and has a work of separation of 1.93 J/m² for this one", "InGaP₂ ends, before relaxing and in one cell of its face, in GaP, InP at 2.0 Å", "AlInAs₂ ends, before relaxing and in one cell of its face, in AlAs, InAs at 2.1 Å", "InGaP₂'s indices are on its ordered cell's axes, and its (100) is the (110) face of its parent zincblende", "AlInAs₂'s indices are on its ordered cell's axes, and its (100) is the (110) face of its parent zincblende"], "other_endings": ["in the same DFT with InGaP₂ ending in InP, GaP at 2.0 Å, which ranks 0.12 J/m² behind: valence offset +0.32 eV, conduction offset −0.07 eV, dipole +0.22 eV and work of separation 1.82 J/m², with a bare ionisation energy of 5.42 eV for InGaP₂ and Al–P nearest across (its joined cell's furthest atom, of As, moved 0.03 Å)", "in the same DFT with AlInAs₂ ending in InAs, AlAs at 2.1 Å, which ranks 0.26 J/m² behind: valence offset +0.26 eV, conduction offset −0.12 eV, dipole −0.32 eV and work of separation 1.68 J/m², with a bare ionisation energy of 5.18 eV for AlInAs₂ and As–Ga nearest across (its joined cell's furthest atom, of Ga, moved 0.04 Å)"], "bonding": "shortest distance across 2.36 Å (Al–P, the film's atom first); contacts within 1.17 times their covalent radii and 0.7 Å of both atoms' shortest: Al–P 4.4 per nm² at 2.36 Å, As–Ga 4.4 per nm² at 2.44 Å", "structure": {"cell_A": [[3.985, 0.0, 0.0], [0.0, 5.709, 0.0], [0.0, 0.0, 61.44]], "symbols": "In P Ga P In P Ga P In P Ga P In P Ga P In P Ga P In P Ga P In As Al As In As Al As In As Al As In As Al As In As Al As In As Al As", "substrate_atoms": 24, "positions_from_the_learned_potential_A": [[3.98, 5.31, 7.53], [1.99, 3.95, 6.96], [1.99, 2.84, 9.07], [0.0, 1.53, 9.1], [0.0, 5.7, 11.13], [1.99, 4.13, 11.1], [1.99, 2.85, 13.1], [0.0, 1.55, 13.1], [0.0, 0.0, 15.09], [1.99, 4.16, 15.09], [1.99, 2.85, 17.09], [0.0, 1.55, 17.09], [0.0, 0.0, 19.08], [1.99, 4.16, 19.08], [1.99, 2.85, 21.07], [0.0, 1.55, 21.07], [0.0, 0.0, 23.06], [1.99, 4.16, 23.06], [1.99, 2.85, 25.03], [0.0, 1.54, 25.07], [0.0, 0.01, 27.09], [1.99, 4.16, 26.99], [1.99, 2.87, 28.96], [3.98, 1.56, 29.12], [1.99, 2.48, 53.81], [3.98, 1.05, 54.48], [0.0, 0.07, 52.22], [2.0, 4.41, 52.12], [1.99, 2.91, 49.99], [0.0, 1.28, 50.05], [0.0, 0.07, 47.91], [1.99, 4.42, 47.91], [1.99, 2.93, 45.78], [3.98, 1.31, 45.78], [0.0, 0.07, 43.66], [1.99, 4.42, 43.66], [1.99, 2.93, 41.54], [3.98, 1.31, 41.54], [0.0, 0.07, 39.41], [1.99, 4.42, 39.41], [1.99, 2.93, 37.29], [3.98, 1.31, 37.29], [3.98, 0.06, 35.19], [1.99, 4.41, 35.16], [1.99, 2.95, 33.01], [0.0, 1.31, 33.09], [3.98, 0.1, 30.97], [1.99, 4.42, 30.85]], "relaxed_positions_A": [[3.98, 5.31, 7.53], [1.99, 3.95, 6.96], [1.99, 2.84, 9.07], [0.0, 1.53, 9.1], [0.0, 5.7, 11.13], [1.99, 4.13, 11.1], [1.99, 2.85, 13.1], [0.0, 1.55, 13.1], [0.0, 0.0, 15.09], [1.99, 4.16, 15.09], [1.99, 2.85, 17.09], [0.0, 1.55, 17.09], [0.0, 0.0, 19.08], [1.99, 4.16, 19.08], [1.99, 2.85, 21.07], [0.0, 1.55, 21.07], [0.0, 0.0, 23.06], [1.99, 4.16, 23.06], [1.99, 2.85, 25.03], [0.0, 1.54, 25.07], [0.0, 0.01, 27.09], [1.99, 4.16, 26.99], [1.99, 2.87, 28.96], [3.98, 1.56, 29.12], [1.99, 2.48, 53.81], [3.98, 1.05, 54.48], [0.0, 0.07, 52.22], [2.0, 4.41, 52.12], [1.99, 2.91, 49.99], [0.0, 1.28, 50.05], [0.0, 0.07, 47.91], [1.99, 4.42, 47.91], [1.99, 2.93, 45.78], [3.98, 1.31, 45.78], [0.0, 0.07, 43.66], [1.99, 4.42, 43.66], [1.99, 2.93, 41.54], [3.98, 1.31, 41.54], [0.0, 0.07, 39.41], [1.99, 4.42, 39.41], [1.99, 2.93, 37.29], [3.98, 1.31, 37.29], [3.98, 0.06, 35.19], [1.99, 4.41, 35.16], [1.99, 2.95, 33.01], [0.0, 1.31, 33.09], [3.98, 0.1, 30.97], [1.99, 4.42, 30.85]], "largest_force_eV_per_A": 0.07}, "run_times": ["structure search with the learned potential PET-MAD and D3 (48 atoms): 147 s on 16 vCPUs (AMD EPYC).", "r²SCAN+rVV10 potentials and edges of a bulk crystal in our DFT code, 2 runs (4 atoms): 4 to 5 s each on 16 vCPUs (AMD EPYC).", "HSE06 band edges of a bulk crystal in our DFT code, 2 runs (4 atoms): 7 to 8 s each on 16 vCPUs (AMD EPYC).", "r²SCAN+rVV10 relaxation of a slab in our DFT code, 7 runs (24 to 48 atoms): 24 to 35 s each on 16 vCPUs (AMD EPYC).", "r²SCAN+rVV10 single point of a slab in our DFT code, 7 runs (24 to 48 atoms): 9 to 86 s each on 16 vCPUs (AMD EPYC, Intel Xeon)."]}